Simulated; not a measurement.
{"material": "P3₁21 GeO₂(10-10) on P6₃/mmc BaNiO₃(10-10)", "family": "junctions of semiconductors and insulators", "design": {"substrate": "BaNiO3", "film": "GeO2 P3_121", "fit": 1}, "method": "One abrupt interface between two stoichiometric slabs in vacuum, at 0 K, with the film strained to the substrate. Indices are on the axes of each space group's standard setting. Each crystal was relaxed beforehand in r²SCAN+rVV10 in VASP. The learned potential PET-MAD ranked its faces and endings, and with D3 chose the arrangement, and but for magnetic metals and some other magnets set the film's thinning and inner displacements and each slab's far face, which DFT holds as they are. r²SCAN+rVV10 in our DFT code (PAW, 480 eV, dipole correction) relaxed up to 6 Å on each side of the interface, and the same atoms of each slab alone, for up to three pairs of endings. The values are those of the pair whose joined cell has the lowest energy in that DFT, once their unlike far faces are allowed for. The joined cells have the same atoms, and what one far face costs more than another is taken from single points of the same method, on slabs as wide as one repeat of the ending, which have those far faces, as the potential relaxed them, under the same top. Band edges are those of the unstrained bulk crystals in HSE06, plus any spin–orbit shift, lined up by the atoms' potentials in each slab's middle, and followed to the interface along any field there. The spin–orbit shifts of BaNiO₃ and GeO₂ are from r²SCAN in VASP.", "check_against_measurements": {"summary": "The valence offsets were compared with published measurements on 103 pairs, whatever face was measured, and the conduction offsets on 40, many of them derived from measured gaps. They were 0.91 and 0.93 eV off (root mean square). Half of the valence offsets were within 0.38 eV, but 19 missed by over 1 eV, and the worst by 3.9 eV. Sorted afterwards, those with a face that is said to be made neutral by a partly filled plane, or with a warning of a field, did no better than predicting no change, and those with a gap of over 6 eV were about 1.2 eV off. The work and the dipole are unchecked. About a fifth of the library was added after this comparison: most of its magnets, ordered alloys and semimetals, every crystal of over 24 atoms, and those with Pr, Nd or a noble gas.", "properties": {"valence offset": {"bar": "missed, with a mean error in a change of 0.92 eV, against a bar of 0.35 and 1.76 for predicting no change", "least_change_taken_as_resolved": "0.95 eV"}, "conduction offset": {"bar": "missed, with a mean error in a change of 0.70 eV, against a bar of 0.35 and 1.42 for predicting no change", "least_change_taken_as_resolved": "0.95 eV"}}}, "warnings": ["Nothing tests how far the two crystals would react in time, or whether this interface could be grown. Other faces, endings or oxygen contents can give very different values."], "caution": "Some of these results are doubtful; see the notes after them.", "substrate": {"formula": "BaNiO3", "space_group": "P6_3/mmc", "lattice_lengths_A": [5.616, 5.616, 4.764], "face": "(10-10)", "cells_in_the_ending": 1, "outer_planes_before_relaxing": "BaO, O₂ at 0.9 Å, Ni₂ at 1.6 Å, O₂ at 2.3 Å", "on_the_relaxed_bare_face": "each element's outermost atom lies at a depth of 0.0 Å for O, 0.0 Å for Ba and 1.4 Å for Ni", "hse06_gap_eV": 3.16, "r2scan_rvv10_gap_without_spin_orbit_coupling_eV": 1.62, "spin_orbit_coupling_included": true, "bare_ionisation_energy_eV": 5.26, "bare_electron_affinity_eV": 2.1}, "film": {"formula": "GeO2", "space_group": "P3_121", "lattice_lengths_A": [4.927, 4.927, 5.651], "face": "(10-10)", "cells_in_the_ending": 1, "outer_planes_before_relaxing": "O, Ge at 0.4 Å, O at 0.7 Å, O at 1.7 Å", "on_the_relaxed_bare_face": "each element's outermost atom lies at a depth of 0.0 Å for O and 0.9 Å for Ge", "note": "The lattice lengths are the unstrained crystal's, and the bare levels the strained film's.", "hse06_gap_eV": 5.43, "r2scan_rvv10_gap_without_spin_orbit_coupling_eV": 4.14, "spin_orbit_coupling_included": true, "bare_ionisation_energy_eV": 9.71, "bare_electron_affinity_eV": 4.28}, "fit": "1 cell of GeO₂(10-10) on 1 of BaNiO₃(10-10), with [1-210] along [0001], in 26.7 Å² and 95 atoms; the film is strained by −0.6% and −3.3% in the plane and +1.8% along its normal", "values": {"valence_offset_eV": -0.59, "conduction_offset_eV": 1.68, "work_of_separation_J_per_m2": 1.03, "shortest_distance_across_A": 1.83, "interface_dipole_eV": 3.86, "alignment": "straddling (type I), with the lower conduction edge in BaNiO₃ and the higher valence edge in BaNiO₃"}, "standard_errors": {}, "definitions": {"valence_offset_eV": "The film's valence edge less the substrate's.", "conduction_offset_eV": "The film's conduction edge less the substrate's.", "work_of_separation_J_per_m2": "The energy to part the interface into two relaxed slabs, with the film still strained.", "shortest_distance_across_A": "The shortest distance between an atom of the substrate and one of the film.", "interface_dipole_eV": "How far joining raises the film's levels against the substrate's, from where a common vacuum level puts them."}, "search": ["the learned potential PET-MAD, with D3's dispersion, relaxed 32 placings of 2 pairs of endings, and has a work of separation of 0.99 J/m² for this one", "BaNiO₃ ends, before relaxing and in one cell of its face, in BaO, O₂ at 0.9 Å, Ni₂ at 1.6 Å, O₂ at 2.3 Å", "GeO₂ ends, before relaxing and in one cell of its face, in O, Ge at 0.4 Å, O at 0.7 Å, O at 1.7 Å", "GeO₂ is chiral, and the search may have laid it in either hand"], "other_endings": null, "bonding": "shortest distance across 1.83 Å (Ge–O, the film's atom first); contacts within 1.17 times their covalent radii and 0.7 Å of both atoms' shortest: Ge–O 3.7 per nm² at 1.83 Å, O–Ba 18.7 per nm² at 2.88–3.12 Å", "structure": {"cell_A": [[4.764, 0.0, 0.0], [0.0, 5.616, 0.0], [0.0, 0.0, 57.6]], "symbols": "Ba O O O Ni Ni O O O Ba Ba O O O Ni Ni O O O Ba Ba O O O Ni Ni O O O Ba Ba O O O Ni Ni O O O Ba Ba O O O Ni Ni O O O Ba O O Ge Ge O O O Ge O O O Ge Ge O O O Ge O O O Ge Ge O O O Ge O O O Ge Ge O O O Ge O O O Ge Ge O O O Ge O", "substrate_atoms": 50, "positions_from_the_learned_potential_A": [[3.57, 2.81, 6.65], [3.57, 0.0, 6.65], [1.19, 4.34, 7.38], [1.19, 1.27, 7.37], [2.38, 0.0, 8.06], [0.01, 0.0, 8.06], [3.58, 1.26, 8.79], [3.58, 4.36, 8.79], [1.2, 0.0, 9.52], [1.19, 2.81, 9.76], [3.57, 5.62, 11.36], [3.57, 2.81, 11.54], [1.19, 1.56, 12.26], [1.19, 4.06, 12.26], [2.38, 2.81, 12.98], [0.0, 2.81, 12.98], [3.57, 4.06, 13.7], [3.57, 1.56, 13.7], [1.19, 2.81, 14.42], [1.19, 0.0, 14.6], [3.57, 2.81, 16.22], [3.57, 5.62, 16.4], [1.19, 4.37, 17.12], [1.19, 1.25, 17.12], [2.38, 5.62, 17.85], [0.0, 5.62, 17.85], [3.57, 1.25, 18.57], [3.57, 4.37, 18.57], [1.19, 5.62, 19.29], [1.19, 2.81, 19.47], [3.57, 5.62, 21.09], [3.57, 2.81, 21.27], [1.19, 1.56, 21.99], [1.19, 4.06, 21.99], [2.38, 2.81, 22.71], [0.0, 2.81, 22.71], [3.57, 4.06, 23.43], [3.57, 1.56, 23.43], [1.19, 2.81, 24.15], [1.15, 5.62, 24.33], [3.58, 2.81, 25.98], [3.32, 0.0, 26.15], [0.94, 4.37, 26.89], [0.94, 1.25, 26.9], [2.14, 5.61, 27.55], [4.5, 5.61, 27.6], [3.31, 1.23, 28.24], [3.31, 4.37, 28.23], [0.83, 5.6, 29.14], [1.62, 2.8, 29.47], [4.26, 0.88, 50.95], [4.66, 3.89, 50.55], [1.4, 4.26, 49.87], [4.01, 2.26, 50.09], [2.33, 2.85, 49.83], [1.86, 0.06, 49.04], [4.62, 2.19, 48.38], [0.74, 0.8, 47.86], [4.5, 5.03, 47.48], [1.78, 1.28, 46.55], [2.24, 4.07, 46.13], [3.91, 4.54, 45.92], [1.53, 2.62, 45.46], [4.63, 3.09, 45.24], [4.16, 0.27, 44.84], [2.12, 2.14, 43.89], [3.14, 0.77, 43.52], [2.12, 5.02, 43.14], [4.16, 1.27, 42.2], [4.63, 4.06, 41.79], [1.53, 4.54, 41.58], [3.91, 2.62, 41.11], [2.24, 3.09, 40.9], [1.78, 0.27, 40.49], [4.5, 2.14, 39.55], [0.76, 0.77, 39.17], [4.5, 5.02, 38.8], [1.78, 1.27, 37.85], [2.24, 4.06, 37.45], [3.91, 4.54, 37.24], [1.53, 2.62, 36.77], [4.63, 3.09, 36.56], [4.16, 0.27, 36.15], [2.12, 2.12, 35.21], [3.12, 0.73, 34.82], [2.08, 4.95, 34.57], [4.01, 1.09, 33.38], [4.58, 3.72, 33.48], [1.42, 4.31, 33.12], [3.85, 2.57, 32.34], [2.11, 2.88, 32.34], [1.45, 5.52, 31.82], [4.16, 1.56, 30.86], [0.03, 5.54, 30.78], [4.07, 3.98, 30.88]], "relaxed_positions_A": [[3.57, 2.81, 6.65], [3.57, 0.0, 6.65], [1.19, 4.34, 7.38], [1.19, 1.27, 7.37], [2.38, 0.0, 8.06], [0.01, 0.0, 8.06], [3.58, 1.26, 8.79], [3.58, 4.36, 8.79], [1.2, 0.0, 9.52], [1.19, 2.81, 9.76], [3.57, 5.62, 11.36], [3.57, 2.81, 11.54], [1.19, 1.56, 12.26], [1.19, 4.06, 12.26], [2.38, 2.81, 12.98], [0.0, 2.81, 12.98], [3.57, 4.06, 13.7], [3.57, 1.56, 13.7], [1.19, 2.81, 14.42], [1.19, 0.0, 14.6], [3.57, 2.81, 16.22], [3.57, 5.62, 16.4], [1.19, 4.37, 17.12], [1.19, 1.25, 17.12], [2.38, 5.62, 17.85], [0.0, 5.62, 17.85], [3.57, 1.25, 18.57], [3.57, 4.37, 18.57], [1.19, 5.62, 19.29], [1.19, 2.81, 19.47], [3.57, 5.62, 21.09], [3.57, 2.81, 21.27], [1.19, 1.56, 21.99], [1.19, 4.06, 21.99], [2.38, 2.81, 22.71], [0.0, 2.81, 22.71], [3.57, 4.06, 23.43], [3.57, 1.56, 23.43], [1.19, 2.81, 24.15], [1.15, 5.62, 24.32], [3.57, 2.81, 25.99], [3.29, 0.0, 26.16], [0.92, 4.37, 26.89], [0.92, 1.25, 26.9], [2.12, 5.61, 27.55], [4.49, 5.61, 27.59], [3.29, 1.23, 28.23], [3.29, 4.38, 28.22], [0.83, 5.61, 29.11], [1.64, 2.81, 29.49], [4.27, 0.88, 50.93], [4.67, 3.89, 50.53], [1.41, 4.27, 49.85], [4.02, 2.26, 50.07], [2.34, 2.85, 49.81], [1.87, 0.07, 49.02], [4.64, 2.2, 48.36], [0.75, 0.8, 47.84], [4.51, 5.04, 47.46], [1.79, 1.28, 46.53], [2.25, 4.07, 46.11], [3.92, 4.54, 45.9], [1.54, 2.63, 45.44], [4.64, 3.1, 45.22], [4.17, 0.27, 44.82], [2.13, 2.15, 43.87], [3.15, 0.78, 43.5], [2.13, 5.03, 43.12], [4.18, 1.28, 42.18], [4.64, 4.07, 41.77], [1.54, 4.54, 41.56], [3.92, 2.63, 41.09], [2.26, 3.1, 40.88], [1.79, 0.27, 40.47], [4.51, 2.15, 39.53], [0.77, 0.78, 39.15], [4.51, 5.03, 38.78], [1.8, 1.28, 37.83], [2.26, 4.07, 37.43], [3.92, 4.54, 37.22], [1.54, 2.63, 36.75], [4.64, 3.1, 36.53], [4.17, 0.27, 36.13], [2.13, 2.13, 35.19], [3.13, 0.74, 34.81], [2.08, 4.96, 34.56], [4.02, 1.09, 33.36], [4.59, 3.72, 33.46], [1.43, 4.31, 33.11], [3.86, 2.57, 32.33], [2.12, 2.87, 32.33], [1.47, 5.5, 31.8], [4.16, 1.55, 30.84], [0.04, 5.54, 30.77], [4.08, 3.98, 30.86]], "largest_force_eV_per_A": 0.074}, "notes_on_the_results": {"warnings": ["The slab of GeO₂ carries a field, by which its levels are put 0.26 eV higher at the interface than in its middle. The values are less sure for that.", "Alone, the slab of GeO₂ has states deep in its gap, as a face that isn't fully reconstructed does. Its bare levels, the dipole and the work may therefore be far from a real surface's, and so may the line-up where the crystals hardly bond.", "The joined cell has rearranged, moving an atom of O in GeO₂ by 1.4 Å, and another search could end elsewhere.", "Alone, the slab of GeO₂ has rearranged, moving an atom of Ge by 1.7 Å. Its bare levels are that slab's, and the work is measured against it.", "The comparison with measurements ranked the pairs of endings by their works of separation less the learned potential's costs of cutting their faces, and wasn't repeated with this ranking.", "The comparison with measurements had no search of the whole zone, and took every spin–orbit shift from r²SCAN, so it doesn't test how the edges of BaNiO₃ are found here."], "why_null": "Values of other_endings that aren't known to be sound are left out."}, "run_times": ["structure search with the learned potential PET-MAD and D3 (95 atoms): 291 s on 16 vCPUs (AMD EPYC).", "r²SCAN+rVV10 potentials and edges of a bulk crystal in our DFT code, 2 runs (9 to 10 atoms): 4 to 5 s each on 16 vCPUs (AMD EPYC).", "HSE06 band edges of a bulk crystal in our DFT code, 2 runs (9 to 10 atoms): 9 s each on 16 vCPUs (AMD EPYC).", "r²SCAN+rVV10 relaxation of a slab in our DFT code, 5 runs (45 to 95 atoms): 28 to 442 s each on 16 vCPUs (AMD EPYC, Intel Xeon).", "r²SCAN+rVV10 single point of a slab in our DFT code, 5 runs (45 to 95 atoms): 36 to 124 s each on 16 vCPUs (AMD EPYC).", "r²SCAN+rVV10 single points of two or three slabs that differ in their far faces, for the ranking, in our DFT code (45 to 54 atoms): 144 s on 16 vCPUs (Intel Xeon).", "HSE06 band edges of BaNiO₃, at listed points and over the zone, in our DFT code (10 atoms): 20 s on 16 vCPUs (Intel Xeon).", "HSE06 band edges of GeO₂, at listed points and over the zone, in our DFT code (9 atoms): 12 s on 16 vCPUs (Intel Xeon)."]}